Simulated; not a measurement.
{"formula": "ScNi2Al2", "space_group": "P4/nmm", "property": "Bader charges", "method": {"name": "r²SCAN, with Bader's analysis of the density", "program": "our DFT code", "known_error": "In our tests on over 100 crystals, our DFT code's and VASP's mean charges of an element differed by 0.01 e in the median, and by about 0.3 e at most, in perchlorates, where our DFT code's match a calculation with all the electrons."}, "notes": ["Sites are numbered by element in the order of the structure's list, and are given only where an element's atoms differ by 0.05 e or more.", "A Bader charge is not an oxidation state: in a salt it's usually smaller, and in an alloy it also counts how the atoms share the space.", "Our own script averages the atoms' charges, and gives any maximum of the density on a bond between two like atoms of a non-metal or metalloid to those atoms.", "Electrons between the atoms, as in an electride, count as an atom's unless the density has a maximum there."], "values": {"mean_charges_e": {"Sc": 1.61, "Ni": -2.26, "Al": 1.46}, "charges_of_unlike_sites_e": {"Ni1": -1.51, "Ni2": -3.01, "Al1": 1.52, "Al2": 1.39}, "mean_basin_volumes_Å3": {"Sc": 11.6, "Ni": 23.0, "Al": 8.7}}, "structure": {"origin_choice": 2, "cell": {"a": 3.799, "c": 10.389}, "sites": [["Sc", "2c", 0.25, 0.25, 0.2605], ["Ni", "2a", 0.75, 0.25, 0], ["Ni", "2c", 0.25, 0.25, 0.643], ["Al", "2b", 0.75, 0.25, 0.5], ["Al", "2c", 0.25, 0.25, 0.867]], "relaxed_in": "r²SCAN", "starting_structure": "a guess, made by putting other elements into a known structure and scaling its cell"}, "ground_state": {"method": "r²SCAN", "program": "our DFT code", "energy_above_hull_meV_per_atom": 138, "magnetic_order": "none"}, "run_times": {"this_property": ["Our DFT code, r²SCAN single point with Bader charges (10 atoms, 588 k-points): 38 s on 4 vCPUs (AMD EPYC)."]}}